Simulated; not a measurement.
{"formula": "La2RhPt9", "space_group": "Cmmm", "property": "Bader charges", "method": {"name": "r²SCAN, with Bader's analysis of the density", "program": "our DFT code", "known_error": "In our tests on over 100 crystals, our DFT code's and VASP's mean charges of an element differed by 0.01 e in the median, and by about 0.3 e at most, in perchlorates, where our DFT code's match a calculation with all the electrons."}, "notes": ["Sites are numbered by element in the order of the structure's list, and are given only where an element's atoms differ by 0.05 e or more.", "A Bader charge is not an oxidation state: in a salt it's usually smaller, and in an alloy it also counts how the atoms share the space.", "Our own script averages the atoms' charges, and gives any maximum of the density on a bond between two like atoms of a non-metal or metalloid to those atoms.", "Electrons between the atoms, as in an electride, count as an atom's unless the density has a maximum there.", "The values leave out spin–orbit coupling."], "structure": {"cell": {"a": 5.423, "b": 9.35, "c": 8.77}, "sites": [["La", "4k", 0, 0, 0.2473], ["Rh", "2b", 0.5, 0, 0], ["Pt", "2c", 0.5, 0, 0.5], ["Pt", "4e", 0.25, 0.25, 0], ["Pt", "4f", 0.25, 0.25, 0.5], ["Pt", "8n", 0, 0.3353, 0.2485]], "relaxed_in": "r²SCAN", "starting_structure": "a guess, made by putting other elements into another crystal's structure, and relaxing or resizing it with learned potentials"}, "values": {"mean_charges_e": {"La": 1.79, "Rh": -0.07, "Pt": -0.39}, "charges_of_unlike_sites_e": {"Pt1": -0.33, "Pt2": -0.39, "Pt3": -0.34, "Pt4": -0.43}, "mean_basin_volumes_Å3": {"La": 19.9, "Rh": 16.6, "Pt": 18.4}}, "ground_state": {"method": "r²SCAN", "program": "our DFT code", "energy_above_hull_meV_per_atom": 0, "magnetic_order": "none"}, "run_times": {"this_property": ["Our DFT code, r²SCAN single point with Bader charges (12 atoms, 500 k-points): 18 s on 16 vCPUs (AMD EPYC)."]}}